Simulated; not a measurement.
{"material": "R-3m CaCN₂(11-20) on Fddd InOF(111)", "family": "junctions of semiconductors and insulators", "design": {"substrate": "InOF", "film": "CaCN2", "fit": 1}, "method": "One abrupt interface between two stoichiometric slabs in vacuum, at 0 K, with the film strained to the substrate. Indices are on the axes of each space group's standard setting. Each crystal was relaxed beforehand in r²SCAN+rVV10 in VASP. The learned potential PET-MAD ranked its faces and endings, and with D3 chose the arrangement, and but for magnetic metals and some other magnets set the film's thinning and inner displacements and each slab's far face, which DFT holds as they are. r²SCAN+rVV10 in our DFT code (PAW, 480 eV, dipole correction) relaxed up to 6 Å on each side of the interface, and the same atoms of each slab alone, for up to three pairs of endings. The values are those of the pair with the highest work of separation less the cost of its two cuts, which is the potential's less what the bare slabs gain in DFT. Band edges are those of the unstrained bulk crystals in HSE06, plus any spin–orbit shift from r²SCAN in VASP, lined up by the atoms' potentials in each slab's middle, and followed to the interface along any field there.", "check_against_measurements": {"summary": "The valence offsets were compared with published measurements on 103 pairs, whatever face was measured, and the conduction offsets on 40, many of them derived from measured gaps. They were 0.91 and 0.93 eV off (root mean square). Half of the valence offsets were within 0.38 eV, but 19 missed by over 1 eV, and the worst by 3.9 eV. Sorted afterwards, those with a face that is said to be made neutral by a partly filled plane, or with a warning of a field, did no better than predicting no change, and those with a gap of over 6 eV were about 1.2 eV off. The work and the dipole are unchecked. About a fifth of the library was added after this comparison: most of its magnets, ordered alloys and semimetals, every crystal of over 24 atoms, and those with Pr, Nd or a noble gas.", "properties": {"valence offset": {"bar": "missed, with a mean error in a change of 0.92 eV, against a bar of 0.35 and 1.76 for predicting no change", "least_change_taken_as_resolved": "0.95 eV"}, "conduction offset": {"bar": "missed, with a mean error in a change of 0.70 eV, against a bar of 0.35 and 1.42 for predicting no change", "least_change_taken_as_resolved": "0.95 eV"}}}, "known_limit": "Our DFT code often warns that a k-mesh, which is shifted off Γ, lacks the crystal's symmetry. For 107 bulk crystals with that warning, the HSE06 gaps were within 0.1 eV of VASP's. Its effect on the slabs is untested.", "warnings": ["Nothing tests how far the two crystals would react in time, or whether this interface could be grown. Other faces, endings or oxygen contents can give very different values."], "caution": "Some of these results are doubtful; see the notes after them.", "substrate": {"formula": "InOF", "space_group": "Fddd", "lattice_lengths_A": [7.045, 8.39, 10.218], "face": "(111)", "cells_in_the_ending": 2, "outer_planes_before_relaxing": "F₃, In₂ at 0.8 Å, O₂ at 1.1 Å, In₂ at 2.0 Å", "on_the_relaxed_bare_face": "each element's outermost atom lies at a depth of 0.0 Å for F, 1.5 Å for In and 1.8 Å for O", "hse06_gap_eV": 3.14, "r2scan_rvv10_gap_without_spin_orbit_coupling_eV": 2.12, "spin_orbit_coupling_included": true, "bare_ionisation_energy_eV": 9.92, "bare_electron_affinity_eV": 6.78}, "film": {"formula": "CaCN2", "space_group": "R-3m", "lattice_lengths_A": [3.667, 3.667, 14.834], "face": "(11-20)", "cells_in_the_ending": 1, "outer_planes_before_relaxing": "CaCN₂, CaCN₂ at 1.8 Å", "on_the_relaxed_bare_face": "each element's outermost atom lies at a depth of 0.0 Å for C, 0.0 Å for N and 0.1 Å for Ca", "note": "The lattice lengths are the unstrained crystal's, and the bare levels the strained film's.", "hse06_gap_eV": 4.85, "r2scan_rvv10_gap_without_spin_orbit_coupling_eV": 3.92, "spin_orbit_coupling_included": false, "bare_ionisation_energy_eV": 5.12, "bare_electron_affinity_eV": 0.26}, "fit": "2 cells of CaCN₂(11-20) on 2 of InOF(111), with [1-100] along [10-1], in 63.3 Å² and 176 atoms; the film is strained by +3.2% and −2.4% in the plane and −1.4% along its normal", "values": {"valence_offset_eV": 2.81, "conduction_offset_eV": 4.52, "work_of_separation_J_per_m2": 1.47, "shortest_distance_across_A": 2.11, "interface_dipole_eV": -2.0, "alignment": "staggered (type II), with the lower conduction edge in InOF and the higher valence edge in CaCN₂"}, "standard_errors": {"valence_offset_eV": 0.2, "conduction_offset_eV": 0.2, "interface_dipole_eV": 0.2}, "definitions": {"valence_offset_eV": "The film's valence edge less the substrate's.", "conduction_offset_eV": "The film's conduction edge less the substrate's.", "work_of_separation_J_per_m2": "The energy to part the interface into two relaxed slabs, with the film still strained.", "shortest_distance_across_A": "The shortest distance between an atom of the substrate and one of the film.", "interface_dipole_eV": "How far joining raises the film's levels against the substrate's, from where a common vacuum level puts them.", "standard_errors": "Rough allowances for tied endings, a field in a slab, charge in r²SCAN's bands or a semimetal's gap on the k-mesh. They aren't statistical, and leave out the method's own error."}, "search": ["the learned potential PET-MAD, with D3's dispersion, relaxed 32 placings, and has a work of separation of 1.55 J/m² for this one", "InOF(111) is made neutral by a partly filled outer plane, and ends, before relaxing and in 2 cells of its face, in F₃, In₂ at 0.8 Å, O₂ at 1.1 Å, In₂ at 2.0 Å", "CaCN₂ ends, before relaxing and in one cell of its face, in CaCN₂, CaCN₂ at 1.8 Å"], "other_endings": [], "bonding": "shortest distance across 2.11 Å (N–In, the film's atom first); contacts within 1.17 times their covalent radii and 0.7 Å of both atoms' shortest: N–In 3.2 per nm² at 2.11–2.15 Å, Ca–F 4.7 per nm² at 2.20–2.35 Å, Ca–O 3.2 per nm² at 2.54–2.66 Å", "structure": {"cell_A": [[2.265, 5.778, 0.0], [-8.69, 5.778, 0.0], [0.0, 0.0, 50.4]], "symbols": "F F F In In O O In In O O F F O O In In O O In In F F F F F F In In O O In In O O F F O O In In O O In In F F F F F F In In O O In In O O F F O O In In O O In In F F F F F F In In O O In In O O F F O O In In O O In In F F F Ca C N N Ca C N N Ca C N N Ca C N N Ca C N N Ca C N N Ca C N N Ca C N N Ca C N N Ca C N N Ca C N N Ca C N N Ca C N N Ca C N N Ca C N N Ca C N N Ca C N N Ca C N N Ca C N N Ca C N N", "substrate_atoms": 96, "positions_from_the_learned_potential_A": [[-1.86, 6.24, 6.57], [0.47, 1.29, 7.42], [-5.13, 7.24, 7.49], [-6.67, 6.02, 8.3], [-1.39, 5.5, 8.31], [-5.67, 4.21, 8.5], [-0.01, 4.01, 8.5], [-4.15, 8.14, 9.22], [-0.7, 2.19, 9.23], [-2.82, 6.36, 9.58], [-8.21, 6.2, 9.82], [-2.62, 3.68, 9.2], [-6.0, 9.19, 9.42], [-5.46, 6.6, 10.0], [-0.01, 6.6, 9.66], [-4.29, 4.8, 10.08], [1.2, 4.76, 10.12], [-2.83, 8.78, 10.93], [0.38, 2.97, 10.99], [-6.98, 7.06, 11.36], [-1.54, 7.07, 11.22], [-2.19, 2.4, 12.03], [-6.39, 5.2, 12.22], [-3.62, 5.13, 12.07], [-5.44, 8.29, 12.14], [-0.93, 5.18, 11.96], [1.73, 5.13, 12.14], [-3.65, 9.06, 12.94], [-0.44, 3.28, 12.94], [-2.37, 7.32, 13.24], [-7.85, 7.32, 13.24], [-3.18, 5.54, 14.14], [-6.39, 11.32, 14.14], [-1.89, 3.8, 14.44], [-5.11, 9.58, 14.44], [0.61, 6.8, 14.49], [-4.87, 6.8, 14.49], [-4.63, 4.01, 14.55], [0.84, 4.01, 14.55], [-3.35, 2.27, 14.85], [-6.56, 8.05, 14.85], [-1.89, 6.27, 15.74], [-7.37, 6.27, 15.74], [-6.09, 4.53, 16.04], [-0.61, 4.53, 16.04], [1.08, 5.54, 16.88], [-3.26, 8.43, 16.88], [-2.79, 2.65, 16.88], [-4.4, 5.54, 16.88], [-0.05, 2.65, 16.88], [-6.0, 8.43, 16.88], [-2.71, 6.54, 17.71], [-8.18, 6.54, 17.71], [-1.42, 4.8, 18.02], [-6.9, 4.8, 18.02], [-2.23, 3.02, 18.91], [-5.45, 8.8, 18.91], [-0.95, 1.28, 19.21], [-4.16, 7.06, 19.21], [1.55, 4.28, 19.26], [-3.92, 4.28, 19.26], [-1.42, 7.27, 19.32], [-6.9, 7.27, 19.32], [-0.14, 5.53, 19.62], [-5.61, 5.53, 19.62], [-0.95, 3.75, 20.51], [-4.16, 9.53, 20.51], [-2.86, 7.81, 20.8], [0.34, 2.02, 20.77], [-6.73, 8.75, 21.92], [-2.49, 5.89, 21.77], [0.34, 5.81, 21.71], [-3.47, 3.09, 21.61], [-7.88, 5.91, 21.71], [-5.2, 5.98, 21.66], [-1.74, 4.01, 22.46], [-4.9, 9.85, 22.48], [-0.51, 2.25, 22.73], [-3.68, 8.09, 22.78], [1.03, 6.28, 23.7], [-4.34, 6.22, 23.57], [-6.34, 10.34, 24.05], [-3.13, 4.41, 24.02], [-6.05, 7.46, 24.31], [-0.84, 7.34, 23.76], [-0.36, 4.67, 24.14], [-5.86, 4.78, 24.06], [0.95, 2.95, 24.14], [-2.36, 8.71, 24.44], [0.06, 1.38, 25.3], [-3.27, 6.93, 25.26], [-1.83, 5.41, 25.47], [-7.2, 5.53, 25.49], [-0.61, 6.92, 26.23], [-6.0, 6.5, 26.88], [-4.95, 3.52, 26.42], [-5.88, 5.08, 43.74], [-2.01, 7.97, 43.83], [-3.06, 8.61, 43.82], [-0.96, 7.33, 43.83], [-4.75, 7.98, 42.16], [-3.14, 5.09, 42.06], [-4.27, 5.58, 42.06], [-2.02, 4.6, 42.07], [-5.88, 5.09, 40.22], [-2.01, 7.98, 40.26], [-3.15, 8.46, 40.26], [-0.88, 7.5, 40.26], [-4.76, 7.98, 38.43], [-3.15, 5.09, 38.43], [-4.25, 5.62, 38.43], [-2.04, 4.56, 38.43], [-5.89, 5.09, 36.62], [-2.01, 7.98, 36.62], [-3.12, 8.51, 36.62], [-0.91, 7.45, 36.62], [-4.76, 7.98, 34.81], [-3.15, 5.09, 34.81], [-4.25, 5.62, 34.81], [-2.04, 4.56, 34.81], [-5.89, 5.09, 33.0], [-2.01, 7.98, 33.0], [-3.12, 8.51, 33.0], [-0.91, 7.45, 33.0], [-4.68, 7.99, 31.12], [-3.17, 5.07, 31.24], [-4.29, 5.57, 31.27], [-2.04, 4.58, 31.22], [-5.87, 5.15, 29.11], [-1.9, 8.03, 29.34], [-3.02, 8.54, 29.37], [-0.79, 7.5, 29.32], [-1.3, 1.94, 27.49], [-2.84, 4.94, 27.82], [-3.68, 5.63, 28.31], [-1.89, 4.3, 27.29], [-0.4, 5.08, 43.74], [-7.49, 7.97, 43.83], [0.16, 2.84, 43.82], [-6.44, 7.33, 43.83], [-1.54, 2.2, 42.16], [-6.36, 10.87, 42.06], [1.21, 5.58, 42.06], [-5.23, 10.37, 42.07], [-0.41, 5.09, 40.22], [-7.49, 7.98, 40.26], [0.07, 2.68, 40.26], [-6.36, 7.5, 40.26], [-1.54, 2.2, 38.43], [-6.36, 10.87, 38.43], [1.22, 5.62, 38.43], [-5.25, 10.34, 38.43], [-0.41, 5.09, 36.62], [-7.49, 7.98, 36.62], [0.09, 2.73, 36.62], [-6.38, 7.45, 36.62], [-1.54, 2.2, 34.81], [-6.36, 10.87, 34.81], [1.22, 5.62, 34.81], [-5.25, 10.34, 34.81], [-0.41, 5.09, 33.0], [-7.49, 7.98, 33.0], [0.09, 2.73, 33.0], [-6.38, 7.45, 33.0], [-1.51, 2.17, 31.16], [-6.36, 10.86, 31.14], [1.19, 5.53, 31.21], [-5.21, 10.42, 31.08], [-0.47, 5.04, 29.39], [-7.43, 7.99, 29.41], [0.1, 2.64, 29.36], [-6.3, 7.54, 29.45], [-4.24, 7.83, 27.31], [-6.4, 10.54, 27.59], [1.31, 5.37, 27.93], [-5.35, 10.0, 27.18]], "relaxed_positions_A": [[-1.86, 6.24, 6.57], [0.47, 1.29, 7.42], [-5.13, 7.24, 7.49], [-6.67, 6.02, 8.3], [-1.39, 5.5, 8.31], [-5.67, 4.21, 8.5], [-0.01, 4.01, 8.5], [-4.15, 8.14, 9.22], [-0.7, 2.19, 9.23], [-2.82, 6.36, 9.58], [-8.21, 6.2, 9.82], [-2.62, 3.68, 9.2], [-6.0, 9.19, 9.42], [-5.46, 6.6, 10.0], [-0.01, 6.6, 9.66], [-4.29, 4.8, 10.08], [1.2, 4.76, 10.12], [-2.83, 8.78, 10.93], [0.38, 2.97, 10.99], [-6.98, 7.06, 11.36], [-1.54, 7.07, 11.22], [-2.19, 2.4, 12.03], [-6.39, 5.2, 12.22], [-3.62, 5.13, 12.07], [-5.44, 8.29, 12.14], [-0.93, 5.18, 11.96], [1.73, 5.13, 12.14], [-3.65, 9.06, 12.94], [-0.44, 3.28, 12.94], [-2.37, 7.32, 13.24], [-7.85, 7.32, 13.24], [-3.18, 5.54, 14.14], [-6.39, 11.32, 14.14], [-1.89, 3.8, 14.44], [-5.11, 9.58, 14.44], [0.61, 6.8, 14.49], [-4.87, 6.8, 14.49], [-4.63, 4.01, 14.55], [0.84, 4.01, 14.55], [-3.35, 2.27, 14.85], [-6.56, 8.05, 14.85], [-1.89, 6.27, 15.74], [-7.37, 6.27, 15.74], [-6.09, 4.53, 16.04], [-0.61, 4.53, 16.04], [1.08, 5.54, 16.88], [-3.26, 8.43, 16.88], [-2.79, 2.65, 16.88], [-4.4, 5.54, 16.88], [-0.05, 2.65, 16.88], [-6.0, 8.43, 16.88], [-2.71, 6.54, 17.71], [-8.18, 6.54, 17.71], [-1.42, 4.8, 18.02], [-6.9, 4.8, 18.02], [-2.23, 3.02, 18.91], [-5.45, 8.8, 18.91], [-0.95, 1.28, 19.21], [-4.16, 7.06, 19.21], [1.55, 4.28, 19.26], [-3.92, 4.28, 19.26], [-1.42, 7.27, 19.32], [-6.9, 7.27, 19.32], [-0.14, 5.53, 19.62], [-5.61, 5.53, 19.62], [-0.95, 3.75, 20.51], [-4.16, 9.53, 20.51], [-2.86, 7.8, 20.82], [0.33, 2.0, 20.8], [-6.73, 8.79, 21.83], [-2.42, 5.88, 21.69], [0.42, 5.84, 21.68], [-3.48, 3.16, 21.51], [-7.8, 5.9, 21.63], [-5.12, 5.97, 21.64], [-1.77, 3.99, 22.46], [-4.94, 9.83, 22.49], [-0.51, 2.24, 22.74], [-3.68, 8.09, 22.78], [0.94, 6.33, 23.79], [-4.37, 6.23, 23.61], [-6.39, 10.37, 24.04], [-3.16, 4.42, 24.0], [-6.07, 7.5, 24.12], [-0.88, 7.44, 23.57], [-0.42, 4.68, 24.1], [-5.89, 4.78, 24.05], [0.93, 2.98, 24.16], [-2.38, 8.72, 24.43], [0.08, 1.41, 25.3], [-3.23, 6.93, 25.26], [-1.85, 5.37, 25.48], [-7.23, 5.53, 25.5], [-0.35, 6.82, 25.9], [-5.92, 6.64, 26.62], [-4.93, 3.49, 26.4], [-5.93, 5.06, 43.69], [-2.06, 7.95, 43.78], [-3.11, 8.59, 43.76], [-1.01, 7.3, 43.77], [-4.8, 7.95, 42.1], [-3.2, 5.06, 42.0], [-4.32, 5.56, 42.01], [-2.07, 4.57, 42.01], [-5.94, 5.06, 40.16], [-2.07, 7.95, 40.21], [-3.2, 8.43, 40.2], [-0.93, 7.47, 40.21], [-4.81, 7.95, 38.37], [-3.2, 5.07, 38.37], [-4.31, 5.59, 38.37], [-2.09, 4.54, 38.37], [-5.94, 5.06, 36.56], [-2.06, 7.96, 36.56], [-3.17, 8.48, 36.56], [-0.96, 7.43, 36.57], [-4.81, 7.95, 34.75], [-3.2, 5.07, 34.75], [-4.31, 5.59, 34.76], [-2.09, 4.54, 34.76], [-5.94, 5.06, 32.95], [-2.06, 7.96, 32.95], [-3.17, 8.48, 32.95], [-0.96, 7.43, 32.95], [-4.74, 7.96, 31.12], [-3.21, 5.04, 31.18], [-4.33, 5.54, 31.22], [-2.08, 4.54, 31.14], [-5.88, 5.11, 29.24], [-1.92, 7.98, 29.32], [-3.02, 8.5, 29.41], [-0.81, 7.44, 29.22], [-1.33, 1.92, 27.5], [-2.9, 4.94, 27.82], [-3.77, 5.61, 28.28], [-1.91, 4.31, 27.31], [-0.45, 5.06, 43.69], [-7.54, 7.95, 43.78], [0.11, 2.81, 43.76], [-6.49, 7.3, 43.77], [-1.59, 2.17, 42.1], [-6.41, 10.84, 42.0], [1.16, 5.56, 42.01], [-5.29, 10.35, 42.01], [-0.46, 5.06, 40.16], [-7.54, 7.95, 40.21], [0.01, 2.66, 40.2], [-6.41, 7.47, 40.21], [-1.6, 2.18, 38.37], [-6.41, 10.85, 38.37], [1.17, 5.59, 38.37], [-5.3, 10.32, 38.37], [-0.46, 5.06, 36.56], [-7.54, 7.96, 36.56], [0.04, 2.7, 36.56], [-6.44, 7.43, 36.57], [-1.6, 2.18, 34.75], [-6.41, 10.85, 34.75], [1.17, 5.59, 34.76], [-5.3, 10.32, 34.76], [-0.46, 5.06, 32.95], [-7.54, 7.96, 32.95], [0.04, 2.7, 32.95], [-6.44, 7.43, 32.95], [-1.55, 2.14, 31.14], [-6.39, 10.83, 31.11], [1.15, 5.51, 31.17], [-5.25, 10.38, 31.05], [-0.47, 4.98, 29.39], [-7.43, 7.94, 29.34], [0.09, 2.59, 29.33], [-6.29, 7.52, 29.34], [-4.25, 7.85, 27.39], [-6.39, 10.58, 27.6], [1.28, 5.35, 27.89], [-5.29, 10.08, 27.23]], "largest_force_eV_per_A": 0.037}, "notes_on_the_results": {"warnings": ["InOF's bare levels, and so the dipole, are those of its partly filled plane, and may be far from a real surface's. So may the line-up, where the crystals hardly bond.", "The slab of CaCN₂ carries a field, by which its levels are put 0.12 eV higher at the interface than in its middle. The values are less sure for that.", "In r²SCAN's narrower gaps the two crystals' bands overlap, so charge that passes between them may make the offsets too small.", "The joined cell has rearranged, moving an atom of F in InOF by 2.9 Å, and another search could end elsewhere.", "Alone, the slab of InOF has rearranged, moving an atom of F by 1.6 Å. Its bare levels are that slab's, and the work is measured against it."]}, "run_times": ["structure search with the learned potential PET-MAD and D3 (176 atoms): 1,009 s on 16 vCPUs (Intel Xeon).", "r²SCAN+rVV10 potentials and edges of a bulk crystal in our DFT code, 2 runs (4 to 12 atoms): 5 to 18 s each on 16 vCPUs (AMD EPYC).", "HSE06 band edges of a bulk crystal in our DFT code, 2 runs (4 to 12 atoms): 8 to 10 s each on 16 vCPUs (AMD EPYC, Intel Xeon).", "r²SCAN+rVV10 relaxation of a slab in our DFT code, 3 runs (80 to 176 atoms): 81 to 1,180 s each on 16 vCPUs (AMD EPYC, Intel Xeon).", "r²SCAN+rVV10 single point of a slab in our DFT code, 3 runs (80 to 176 atoms): 36 to 138 s each on 16 vCPUs (AMD EPYC, Intel Xeon)."]}